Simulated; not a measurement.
{"formula": "SrSb2O4", "space_group": "C2/m", "property": "phonon spectrum", "method": {"name": "harmonic phonons by finite displacements in r²SCAN+rVV10", "program": "The DFT code for the forces and phonopy 4.13 for the interpolation, with our own scripts for the force constants and sums", "known_error": "In our tests of r²SCAN on insulators without moments, the highest optical frequency at Γ, without any longitudinal shift, was typically 1.3% from the measured one (91 crystals) and the entropy at 298 K 1.2% (62), with nine in ten within about 6 and 4%, but one soft polar mode was 30% too low."}, "notes": ["The force constants are from frozen waves at 6 distinct wavevectors, on a superlattice that is at least 8 Å across.", "The LO–TO splitting is from Born charges and ε∞ found by perturbation theory with r²SCAN.", "The optical frequencies at Γ are without the shift of the longitudinal modes.", "The sums over the modes are given whether or not the crystal survives to each temperature, and leave out anharmonicity and thermal expansion.", "An instability between the calculated wavevectors could be missed, as could a weak one to a uniform strain.", "The Debye temperature is that of a Debye spectrum with the same mean frequency, and can lie far from the usual one, which rests on the sound waves.", "The dispersion's lines are in the reciprocal axes of the conventional cell, and run from Γ up to the wave that doubles the primitive cell. A point with * is interpolated, which is least sure for the lowest branches, and can make a real mode imaginary. At ζ = 0 the longitudinal modes have their shift for that direction. On a superlattice under 10 Å across, a low mode with * can be off by half or more, as one was in our test of HfVGe. Here the interpolation may well make the lowest modes too soft.", "Wavevectors q are in the reciprocal axes of the conventional cell.", "The values leave out spin–orbit coupling.", "The remaining notes are on the crystal's structure and ground state.", "The gap in r²SCAN+rVV10 is typically 20 to 30% too narrow, by our tests."], "caution": "Some of these results are doubtful; see the notes after them.", "values": {"has_imaginary_modes": null, "highest_frequency_cm-1": 752, "optical_frequencies_at_gamma_cm-1": [38, 61, 74, 87, 94, 97, 104, 106, 128, 131, 137, 158, 179, 190, 198, 200, 202, 215, 221, 231, 257, 277, 291, 300, 304, 308, 316, 377, 386, 520, 532, 545, 548, 577, 577, 668, 673, 685, 748], "highest_longitudinal_frequency_at_gamma_cm-1": 750, "frequencies_at_zone_boundary_cm-1": {"q = (1, 0, 0)": [13, 17, 36, 38, 57, 70, 89, 93, 97, 102, 106, 128, 130, 137, 174, 178, 191, 201, 201, 204, 218, 220, 236, 252, 275, 292, 300, 304, 308, 315, 379, 401, 522, 528, 547, 548, 577, 577, 676, 677, 749, 751], "q = (0, 0, 1/2)": [18, 32, 42, 62, 69, 78, 85, 85, 97, 105, 120, 124, 132, 155, 155, 161, 179, 184, 206, 207, 207, 219, 226, 230, 292, 298, 305, 311, 320, 322, 376, 387, 543, 546, 551, 576, 577, 605, 673, 675, 708, 715], "q = (1, 0, 1/2)": [30, 32, 46, 59, 72, 74, 88, 88, 91, 102, 120, 125, 138, 153, 153, 161, 181, 183, 206, 206, 207, 221, 224, 228, 292, 298, 304, 311, 318, 322, 377, 389, 544, 546, 562, 576, 576, 577, 685, 691, 704, 710], "q = (1/2, 1/2, 1/2)": [71, 72, 91, 91, 100, 104, 110, 110, 127, 129, 134, 134, 152, 161, 169, 175, 195, 199, 209, 209, 220, 222, 287, 287, 288, 288, 344, 344, 377, 378, 427, 428, 438, 438, 584, 586, 590, 592, 684, 686, 688, 690], "q = (1/2, 1/2, 0)": [77, 78, 94, 100, 101, 105, 116, 118, 129, 134, 142, 145, 149, 156, 169, 170, 171, 177, 203, 205, 210, 211, 302, 305, 315, 315, 335, 336, 369, 370, 427, 428, 438, 439, 580, 582, 596, 596, 681, 682, 694, 695]}, "dispersion_cm-1": {"(ζ, 0, 0)": {"ζ = 0": [0, 0, 0, 38, 61, 75, 87, 94, 97, 104, 106, 128, 131, 137, 175, 179, 190, 200, 202, 202, 219, 221, 231, 257, 277, 291, 299, 304, 308, 316, 377, 402, 520, 532, 547, 548, 577, 577, 668, 684, 748, 752], "ζ = 1/2*": [9, 12, 24, 38, 59, 72, 88, 95, 95, 104, 106, 128, 131, 137, 174, 179, 190, 200, 202, 203, 218, 221, 233, 255, 276, 292, 300, 304, 308, 315, 378, 401, 521, 530, 547, 548, 577, 577, 670, 682, 748, 752], "ζ = 1": [13, 17, 36, 38, 57, 70, 89, 93, 97, 102, 106, 128, 130, 137, 174, 178, 191, 201, 201, 204, 218, 220, 236, 252, 275, 292, 300, 304, 308, 315, 379, 401, 522, 528, 547, 548, 577, 577, 676, 677, 749, 751]}, "(0, ζ, 0)": {"ζ = 0": [0, 0, 0, 38, 61, 74, 87, 94, 97, 104, 107, 128, 131, 137, 158, 179, 190, 198, 202, 215, 221, 231, 257, 277, 291, 299, 304, 307, 316, 377, 386, 520, 532, 541, 545, 548, 577, 577, 668, 673, 685, 748], "ζ = 1/2*": [77, 78, 94, 100, 101, 105, 115, 119, 128, 133, 144, 145, 149, 153, 170, 171, 172, 175, 203, 205, 210, 211, 302, 305, 315, 315, 335, 336, 370, 370, 427, 428, 438, 439, 580, 582, 594, 598, 679, 685, 691, 696], "ζ = 1": [13, 17, 36, 38, 57, 70, 89, 93, 97, 102, 106, 128, 130, 137, 174, 178, 191, 201, 201, 204, 218, 220, 236, 252, 275, 292, 300, 304, 308, 315, 379, 401, 522, 528, 547, 548, 577, 577, 676, 677, 749, 751]}, "(0, 0, ζ)": {"ζ = 0": [0, 0, 0, 38, 61, 75, 87, 94, 97, 104, 106, 128, 134, 137, 158, 179, 190, 198, 200, 202, 215, 221, 231, 260, 291, 299, 304, 308, 308, 316, 377, 386, 520, 545, 548, 577, 577, 608, 668, 681, 686, 748], "ζ = 1/4*": [13, 28, 29, 49, 61, 71, 89, 90, 101, 105, 111, 126, 133, 146, 155, 175, 185, 191, 203, 204, 212, 217, 227, 243, 295, 301, 302, 308, 314, 320, 376, 387, 534, 545, 547, 577, 577, 607, 670, 678, 692, 736], "ζ = 1/2": [18, 32, 42, 62, 69, 78, 85, 85, 97, 105, 120, 124, 132, 155, 155, 161, 179, 184, 206, 207, 207, 219, 226, 230, 292, 298, 305, 311, 320, 322, 376, 387, 543, 546, 551, 576, 577, 605, 673, 675, 708, 715]}}, "density_of_states": {"bin_width_cm-1": 40, "percent_of_modes": [2, 7, 12, 12, 11, 9, 1, 10, 4, 5, 3, 2, 1, 4, 5, 2, 2, 7, 1]}, "mean_frequency_cm-1": 294, "mean_frequency_by_element_cm-1": {"Sr": 140, "Sb": 163, "O": 399}, "debye_temperature_of_the_mean_frequency_K": 565, "widest_gap_cm-1": 47, "branch_groups": [{"branches": 38, "range_cm-1": [0, 621], "kinetic_energy_percent": {"O": 54, "Sb": 31, "Sr": 16}}, {"branches": 4, "range_cm-1": [668, 752], "kinetic_energy_percent": {"O": 91}}], "zero_point_energy_meV_per_atom": 54.7, "vibrational_free_energy_meV_per_atom": {"50 K": 54, "100 K": 51, "200 K": 38, "298 K": 15, "600 K": -91, "1000 K": -289}, "vibrational_entropy_J_per_K_mol_atoms": {"50 K": 2.9, "100 K": 8.3, "200 K": 18.0, "298 K": 25.6, "600 K": 41.1, "1000 K": 53.4}, "isochoric_heat_capacity_J_per_K_mol_atoms": {"50 K": 5.0, "100 K": 10.8, "200 K": 17.3, "298 K": 20.4, "600 K": 23.5, "1000 K": 24.4}, "isochoric_specific_heat_at_298_K_J_per_g_K": 0.362, "mean_on_site_force_constant_N_per_m": {"Sr": 118, "Sb": 317, "O": 183}, "rms_displacement_along_one_axis_at_298_K_Å": null, "rms_displacement_along_one_axis_at_0_K_Å": null, "rms_displacement_by_axis_at_298_K_Å": null}, "structure": {"cell": {"a": 19.33, "b": 4.161, "c": 6.302, "beta": 97.08}, "sites": [["Sr", "4i", 0.2437, 0, 0.2526], ["Sb", "4i", 0.0947, 0, 0.8582], ["Sb", "4i", 0.413, 0, 0.7183], ["O", "4i", 0.0986, 0, 0.1835], ["O", "4i", 0.1937, 0, 0.8608], ["O", "4i", 0.3163, 0, 0.605], ["O", "4i", 0.4044, 0, 0.0376]], "relaxed_in": "r²SCAN+rVV10", "starting_structure": "a guess, made by putting other elements into another crystal's structure, and relaxing or resizing it with learned potentials"}, "ground_state": {"method": "r²SCAN+rVV10", "program": "dft", "energy_above_hull_meV_per_atom": 6, "magnetic_order": "none"}, "notes_on_the_results": {"notes": ["No mode is imaginary at the wavevectors that were calculated. Between them the interpolation dips to 10i cm⁻¹ in a few modes, which is probably its own error. Calculated directly at q = (1/8, 1/8, 0), where it gave 5i, the lowest mode is 21 cm⁻¹.", "The zone's boundary is listed only where a wave doubles the cell. The softest mode there has 60% of its kinetic energy on Sb, 23% on Sr and 16% on O, and moves the atoms mostly along c.", "The displacements are unsettled and may be far off, and the sums at 50 to 200 K are less sure than the rest, since they rest on the longest waves, which the interpolation makes too soft.", "A mode at Γ or on the zone's boundary is too soft, beside the calculation's noise, to be sure of its frequency or that it's real.", "The remaining notes are on the crystal's structure and ground state.", "Learned potentials relaxed some other structures of this formula and put them higher, and DFT didn't calculate them, so one may still be lower."]}, "run_times": {"this_property": ["r²SCAN+rVV10 single point, 140 runs: from 9 s (14 atoms, 120 k-points) to 1.9 min (112 atoms, 15 k-points) on 16 vCPUs (AMD EPYC), summing to 79 min.", "r²SCAN DFPT permittivity and Born charges with their ground state (14 atoms, 36 k-points, further k-points of its own for the field's response): 19 s on 16 vCPUs (AMD EPYC).", "phonopy, phonon spectrum and thermal properties from given force constants (14 atoms): 14 s on 4 vCPUs (Intel Xeon).", "phonopy, phonon density of states from given force constants (14 atoms): 3 s on 4 vCPUs (AMD EPYC).", "phonopy, phonon dispersion from given force constants (14 atoms): 2 s on 4 vCPUs (AMD EPYC).", "Together these used 21 vCPU-hours."]}}